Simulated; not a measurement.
{"property": "how strain changes a point defect's energies", "host": "4H-SiC", "formula": "SiC", "defect": "Si on a site of C paired with an interstitial N", "symbol": "Si_C–N_i", "method": "Plane-wave PAW DFT, in a supercell of 400 sites with one k-point at Γ, Gaussian smearing of 0.01 eV and no symmetry, at 0 K and without vibrations, dispersion or spin–orbit coupling. Each charge starts from its own lowest site, structure and spin, which a search of many sites, rebonded shapes and random moves had found in r²SCAN and HSE06, without strain and with an older build. At the charges -1 and 0 the start is instead a lower state that another HSE06 run had found. HSE06 relaxed the atoms to 0.005 eV/Å without strain, and to 0.01 at each strain of the series. DD-r²SCAN and r²SCAN each moved the atoms again, without strain. Each method has its own lattice and elastic constants, and its cutoff's middle is 510 eV in HSE06, 570 eV in DD-r²SCAN and 570 eV in r²SCAN. DD-r²SCAN is a dielectric-dependent global hybrid on r²SCAN, whose 15.1% of exact exchange is the inverse of r²SCAN's optical permittivity. G₀W₀ gives only the slope of the host's gap, on r²SCAN's orbitals and lattice and among 6×6×2 k-points. Each relaxed cell was searched for lower electronic states, with an open shell's net spin held. A strained one starts from the unstrained structure and magnetic order, so another form may come lower under strain. Dipoles come from the stress less the perfect supercell's, averaged over the defect's own symmetry. Charged formation energies have Kumagai and Oba's correction, with r²SCAN's static permittivity and its slope in the strain. Their dipoles take the band edge's own slope, in place of the program's estimated offset.", "known_error": "Against measurements, and as a share of their mean size, HSE06 missed the volumes of 12 dopants in Si, Ge, GaAs and diamond by 20% on average, the pressure shifts of 16 levels in Si, Ge, GaAs and InP by 19%, and the traceless dipoles of 6 defects in Si and diamond by 26%, with every clear sign right. Most of those levels' shifts are largely the band's own. No other host was checked, and so no oxide or nitride.", "definitions": "Strain and stress are positive in tension. The conventional cell's a lies along x and its b in the plane of x and y, and tensors are listed as xx, yy, zz, yz, xz and xy. The elastic dipole is minus the formation energy's slope in the strain, with the atoms' chemical potentials fixed. The relaxation volume is that energy's slope in the pressure, where 1 Å³ is 6.24 meV/GPa. It's the crystal's change of volume at a fixed number of sites. An atom's listed neighbours are only its nearest, and may leave out bonds that are over about a tenth longer. A charged defect's values depend on where its electrons go, and have the Fermi level tied to the valence band's top unless they name the conduction band. Where a strain splits either edge, dipoles and slopes take its mean, while the series takes the highest valence state and the lowest conduction one. Under biaxial strain the crystal is a film on the named plane with a free face, and under uniaxial stress a bar along the named direction with free sides, both by linear elasticity. Slopes are for the printed orientation under each equivalent plane or direction. The series takes at each sign the one that lowers the energy most, as if the defect could turn. Each charge is oriented and turned by itself, so the difference of two charges' printed slopes needn't be a level's. The values hold only for the printed form and its copies under the host's symmetry. Any form on an unlike site or along an unlike bond (basal instead of along c, or the reverse) wasn't strained, though it can lie close in energy and have slopes of the other sign.", "notes": ["At the charge -1 the two parts aren't bonded to each other, but lie on opposite sides of one Si.", "By the search and further runs it can also take the charge +3, at which it wasn't strained."], "host_crystal": {"space_group": "P6_3mc", "a_b_c_Å": {"HSE06": [3.073, 3.073, 10.056], "DD-r²SCAN": [3.069, 3.069, 10.048], "r²SCAN": [3.078, 3.078, 10.077]}, "volume_per_atom_Å3": {"HSE06": 10.28, "DD-r²SCAN": 10.25, "r²SCAN": 10.33}, "bulk_modulus_GPa": {"HSE06": 232, "DD-r²SCAN": 235, "r²SCAN": 227}, "elastic_constants_in_HSE06_GPa": {"C11": 528, "C12": 115, "C13": 57, "C33": 577, "C44": 171, "C66": 207}, "band_gap_eV": {"HSE06": 3.15, "DD-r²SCAN": 3.51, "r²SCAN": 2.61}, "gap_under_pressure_meV_per_GPa": {"HSE06": 2.3, "DD-r²SCAN": 3.0, "r²SCAN": 2.3, "G₀W₀": 4.4}, "dipole_to_add_per_unit_charge_for_the_conduction_band_in_HSE06_eV": [-2.6, -2.6, 6.8, 0.0, 0.0, 0.0]}, "states": [{"charge": 1, "net_spin_μB": 0, "structure_in_HSE06": {"point_group_within_0.1_Å": "1", "in_words": "One N lies between the sites, with 3 Si at 1.68 to 1.69 Å. One Si lies between the sites, with 1 N at 1.68 Å and 3 Si at 2.11 to 2.30 Å. A site of C, which in the perfect crystal has 4 neighbours at a mean 1.88 Å, is empty, with 1 Si at 2.04 Å and 3 Si at 2.22 to 2.32 Å from its middle. The host's other largest moves are Si by 0.49 Å, Si by 0.44 Å and Si by 0.39 Å.", "nearest_atoms_Å": ["N 0.77 -0.17 0.29", "Si -0.82 -0.13 -0.28", "Si 1.77 1.12 0.70", "Si 0.41 -1.72 0.84", "Si -1.83 1.39 0.79", "Si -0.06 0.28 -2.28"]}, "Bader_charges_and_volumes_in_HSE06": "N -2.44 e and 13.0 Å³; Si +1.41 e and 8.6 Å³; the perfect host's C -2.87 e and 16.3 Å³; the perfect host's Si +2.87 e and 4.3 Å³", "elastic_dipole_eV": {"HSE06": [32.7, 15.1, 29.2, -0.4, 4.9, -15.0], "DD-r²SCAN": [33.6, 15.6, 30.4, -0.5, 5.2, -15.5], "r²SCAN": [33.0, 15.7, 29.6, -0.6, 5.1, -15.1]}, "relaxation_volume_Å3": {"HSE06": 17.7, "DD-r²SCAN": 18.1, "r²SCAN": 18.4}, "relaxation_volume_with_the_Fermi_level_at_the_conduction_band_Å3": {"HSE06": 18.1, "DD-r²SCAN": 18.6, "r²SCAN": 18.8}, "slopes_of_the_formation_energy": {"meV_per_%_of_biaxial_strain": {"(0 0 1)": {"HSE06": -419, "DD-r²SCAN": -437, "r²SCAN": -434}}, "meV_per_%_of_strain_under_uniaxial_stress": {"[1 0 0]": {"HSE06": -272, "DD-r²SCAN": -283, "r²SCAN": -278}, "[1 1 0]": {"HSE06": 44, "DD-r²SCAN": 41, "r²SCAN": 35}, "[0 1 0]": {"HSE06": -269, "DD-r²SCAN": -281, "r²SCAN": -278}}}}, {"charge": 0, "net_spin_μB": 1, "structure_in_HSE06": {"point_group_within_0.04_Å": "m", "in_words": "One N has 1 C at 1.37 Å and 2 Si at 1.66 to 1.68 Å, and lies 0.80 Å from a site of C, which in the perfect crystal has 4 neighbours at a mean 1.88 Å. One C has 1 N at 1.37 Å and 2 Si at 1.80 Å, and lies 0.58 Å from a site of C, which in the perfect crystal has 4 neighbours at a mean 1.88 Å. One Si has 4 Si at 2.16 to 2.21 Å, and lies 0.18 Å from a site of C, which in the perfect crystal has 4 neighbours at a mean 1.88 Å. The host's other largest moves are Si by 0.47 Å and Si by 0.31 Å. The largest moments, in μB, are 0.47 on C.", "nearest_atoms_Å": ["N 0.05 -0.03 -1.31", "C 0.87 -0.50 -0.32", "Si -0.92 0.53 1.63", "Si 0.43 -0.25 -2.91", "Si -1.23 0.71 -0.51", "Si 0.59 -2.24 0.04", "Si 2.24 0.61 0.04", "Si -0.99 -1.46 2.49", "Si 0.77 1.59 2.49", "Si -2.69 1.55 2.44"]}, "elastic_dipole_eV": {"HSE06": [41.4, 33.6, 40.2, -5.7, 9.9, -6.8], "DD-r²SCAN": [42.5, 34.4, 41.0, -5.8, 10.1, -7.0], "r²SCAN": [41.3, 33.4, 40.0, -5.8, 10.0, -6.9]}, "relaxation_volume_Å3": {"HSE06": 26.5, "DD-r²SCAN": 26.8, "r²SCAN": 27.0}, "slopes_of_the_formation_energy": {"meV_per_%_of_biaxial_strain": {"(0 0 1)": {"HSE06": -670, "DD-r²SCAN": -694, "r²SCAN": -676}}, "meV_per_%_of_strain_under_uniaxial_stress": {"[1 0 0], [0 1 0]": {"HSE06": -312, "DD-r²SCAN": -326, "r²SCAN": -319}, "[1 1 0]": {"HSE06": -171, "DD-r²SCAN": -179, "r²SCAN": -175}}}}, {"charge": -1, "net_spin_μB": 0, "structure_in_HSE06": {"point_group_within_0.1_Å": "m", "in_words": "One N lies between the sites, with 1 C at 1.41 Å and 2 Si at 1.64 to 1.78 Å. One C has 1 N at 1.41 Å and 3 Si at 1.83 to 1.86 Å, and lies 0.48 Å from a site of C, which in the perfect crystal has 4 neighbours at a mean 1.88 Å. One Si has 4 Si at 2.17 to 2.25 Å, and lies 0.24 Å from a site of C, which in the perfect crystal has 4 neighbours at a mean 1.88 Å. The host's other largest moves are Si by 0.61 Å, Si by 0.45 Å and C by 0.32 Å.", "nearest_atoms_Å": ["C 0.43 0.25 -1.97", "N -0.45 -0.26 -1.00", "Si 0.02 0.01 2.98", "Si -1.86 -1.08 -1.05", "Si -0.08 -0.05 0.73", "Si 0.11 0.06 -3.77", "Si 0.16 1.95 -1.27", "Si 1.77 -0.84 -1.27", "Si -1.68 1.00 3.89", "Si 0.02 -1.95 3.89", "Si 1.73 1.00 3.88", "C -1.76 -1.02 0.80"]}, "elastic_dipole_eV": {"HSE06": [47.8, 34.0, 29.2, -4.2, -7.3, 12.0], "DD-r²SCAN": [49.1, 34.9, 29.5, -4.4, -7.5, 12.3], "r²SCAN": [48.0, 33.9, 28.5, -4.3, -7.4, 12.2]}, "relaxation_volume_Å3": {"HSE06": 25.5, "DD-r²SCAN": 25.7, "r²SCAN": 26.0}, "relaxation_volume_with_the_Fermi_level_at_the_conduction_band_Å3": {"HSE06": 25.1, "DD-r²SCAN": 25.3, "r²SCAN": 25.6}, "slopes_of_the_formation_energy": {"meV_per_%_of_biaxial_strain": {"(0 0 1)": {"HSE06": -760, "DD-r²SCAN": -786, "r²SCAN": -768}}, "meV_per_%_of_strain_under_uniaxial_stress": {"[1 0 0], [1 1 0]": {"HSE06": -385, "DD-r²SCAN": -399, "r²SCAN": -392}, "[0 1 0]": {"HSE06": -133, "DD-r²SCAN": -142, "r²SCAN": -139}}}}], "levels": [{"transition": "(+1/0)", "notes": ["These charges' lowest forms are different centres, on unlike sites. So this level and its shifts hold only if the defect can move from one to the other."], "above_the_valence_band_eV": {"HSE06": 1.67, "DD-r²SCAN": 1.68, "r²SCAN": 1.14}, "growth_of_its_distance_from_the_valence_band_meV_per_GPa": {"HSE06": 55, "DD-r²SCAN": 54, "r²SCAN": 53}, "growth_of_its_distance_from_the_conduction_band_meV_per_GPa": {"HSE06": -53, "DD-r²SCAN": -51, "r²SCAN": -51}}, {"transition": "(0/-1)", "above_the_valence_band_eV": {"HSE06": 1.76, "DD-r²SCAN": 2.01, "r²SCAN": 1.45}, "growth_of_its_distance_from_the_valence_band_meV_per_GPa": {"HSE06": -6, "DD-r²SCAN": -7, "r²SCAN": -7}, "growth_of_its_distance_from_the_conduction_band_meV_per_GPa": {"HSE06": 9, "DD-r²SCAN": 9, "r²SCAN": 9}}], "agreement_of_the_methods": "Each of the defect's volumes and slopes has 3 methods. Of the 19 that aren't close to zero, they agree on every sign, and their range is a median 4% of the largest size. They agree on the order of the charges' volumes.", "series_in_HSE06": {"hydrostatic_pressure": {"volume_change_%": [-1.5, 0.0, 1.5], "pressure_GPa": [3.6, 0.0, -3.38], "band_gap_eV": [3.153, 3.146, 3.138], "charge_+1": {"change_in_formation_energy_meV": [387, 0, -383], "the_same_at_the_conduction_band_meV": [394, 0, -391], "mean_distance_from_N_to_its_3_nearest_Si_Å": [1.686, 1.686, 1.686], "mean_distance_from_Si_to_its_1_nearest_N_Å": [1.686, 1.681, 1.677]}, "charge_0": {"change_in_formation_energy_meV": [584, 0, -569], "mean_distance_from_N_to_its_1_nearest_C_Å": [1.372, 1.374, 1.377], "mean_distance_from_Si_to_its_4_nearest_Si_Å": [2.167, 2.175, 2.184]}, "charge_-1": {"change_in_formation_energy_meV": [562, 0, -548], "mean_distance_from_N_to_its_1_nearest_C_Å": [1.402, 1.405, 1.409], "mean_distance_from_Si_to_its_4_nearest_Si_Å": [2.18, 2.19, 2.2]}, "(+1/0)_between_different_centres_above_the_valence_band_eV": [1.867, 1.67, 1.485], "(0/-1)_above_the_valence_band_eV": [1.738, 1.76, 1.781], "notes": ["At -1.5%, the two levels of the charge 0 are in reverse order, so these forms give it no stable range there, though another of its centres might."]}, "biaxial_strain_on_(0 0 1)": {"strain_%": [-2.0, -1.0, 0.0, 1.0, 2.0], "stress_GPa": [-13.7, -6.58, 0.0, 6.06, 11.62], "volume_change_per_unit_strain": 1.8, "band_gap_eV": [2.986, 3.073, 3.146, 3.145, 3.042], "rise_of_the_valence_top_beyond_its_mean_slope_meV": [13, 3, 0, 64, 161], "charge_+1": {"change_in_formation_energy_meV": [845, 421, 0, -357, -681], "the_same_at_the_conduction_band_meV": [685, 348, 0, -358, -785], "mean_distance_from_N_to_its_3_nearest_Si_Å": [1.68, 1.682, 1.686, 1.69, 1.695], "mean_distance_from_Si_to_its_1_nearest_N_Å": [1.684, 1.682, 1.681, 1.681, 1.682]}, "charge_0": {"change_in_formation_energy_meV": [1317, 667, 0, -669, -1332], "mean_distance_from_N_to_its_1_nearest_C_Å": [1.379, 1.375, 1.374, 1.375, 1.377], "mean_distance_from_Si_to_its_4_nearest_Si_Å": [2.159, 2.167, 2.175, 2.185, 2.194]}, "charge_-1": {"change_in_formation_energy_meV": [1519, 760, 0, -819, -1660], "mean_distance_from_N_to_its_1_nearest_C_Å": [1.403, 1.404, 1.405, 1.407, 1.408], "mean_distance_from_Si_to_its_4_nearest_Si_Å": [2.17, 2.18, 2.19, 2.2, 2.21]}, "(+1/0)_between_different_centres_above_the_valence_band_eV": [2.142, 1.916, 1.67, 1.358, 1.019], "(0/-1)_above_the_valence_band_eV": [1.962, 1.854, 1.76, 1.611, 1.432], "notes": ["At -2% and -1%, the two levels of the charge 0 are in reverse order, so these forms give it no stable range there, though another of its centres might."]}, "uniaxial_stress_along_[1 0 0]_unless_another_is_named": {"strain_%": [-1.0, 0.0, 1.0], "stress_GPa": [-5.12, 0.0, 4.87], "volume_change_per_unit_strain": 0.71, "band_gap_eV": [3.04, 3.146, 3.069], "rise_of_the_valence_top_beyond_its_mean_slope_meV": [55, 0, 50], "charge_+1": {"direction": ["[1 1 0]", null, "[1 0 0]"], "change_in_formation_energy_meV": [8, 0, -228], "the_same_at_the_conduction_band_meV": [-98, 0, -305], "mean_distance_from_N_to_its_3_nearest_Si_Å": [1.68, 1.686, 1.685], "mean_distance_from_Si_to_its_1_nearest_N_Å": [1.677, 1.681, 1.679]}, "charge_0": {"direction": ["[1 1 0]", null, "[1 0 0]"], "change_in_formation_energy_meV": [170, 0, -317], "mean_distance_from_N_to_its_1_nearest_C_Å": [1.373, 1.374, 1.374], "mean_distance_from_Si_to_its_4_nearest_Si_Å": [2.171, 2.175, 2.179]}, "charge_-1": {"direction": ["[0 1 0]", null, "[1 0 0]"], "change_in_formation_energy_meV": [76, 0, -436], "mean_distance_from_N_to_its_1_nearest_C_Å": [1.405, 1.405, 1.406], "mean_distance_from_Si_to_its_4_nearest_Si_Å": [2.186, 2.19, 2.194]}, "(+1/0)_between_different_centres_above_the_valence_band_eV": [1.832, 1.67, 1.582], "(0/-1)_above_the_valence_band_eV": [1.666, 1.76, 1.641], "notes": ["At -1%, the two levels of the charge 0 are in reverse order, so these forms give it no stable range there, though another of its centres might."]}}, "run_times": ["HSE06 relaxation and search for lower states of the perfect supercell, in the DFT code (400 atoms): 40 s on one H200.", "HSE06 relaxation and search for lower states, in the DFT code, 3 runs (401 atoms): 46 to 52 s each on one H100.", "HSE06 relaxations and searches for lower states under strain of the perfect supercell, in the DFT code, 3 runs (400 atoms): 72 to 78 s each on one H200.", "HSE06 relaxations and searches for lower states under strain of the perfect supercell, in the DFT code, 2 runs (400 atoms): 73 to 140 s each on one H100.", "HSE06 relaxations and searches for lower states under strain, in the DFT code, 3 runs (401 atoms): 268 to 474 s each on one H100.", "DD-r²SCAN relaxation and search for lower states of the perfect supercell, in the DFT code (400 atoms): 55 s on one H200.", "DD-r²SCAN relaxation and search for lower states, in the DFT code, 3 runs (401 atoms): 52 to 61 s each on one H100.", "r²SCAN relaxation and search for lower states of the perfect supercell, in the DFT code (400 atoms): 135 s on 16 vCPUs (AMD EPYC).", "r²SCAN relaxation and search for lower states, in the DFT code, 3 runs (401 atoms): 350 to 450 s each on 16 vCPUs (AMD EPYC 9755)."]}